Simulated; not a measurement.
{"material": "P3₁21 BeF₂(10-10) on R-3c AlF₃(01-12)", "family": "junctions of semiconductors and insulators", "design": {"substrate": "AlF3", "film": "BeF2", "fit": 1}, "method": "One abrupt interface between two stoichiometric slabs in vacuum, at 0 K, with the film strained to the substrate. Indices are on the axes of each space group's standard setting. Each crystal was relaxed beforehand in r²SCAN+rVV10 in VASP. The learned potential PET-MAD ranked its faces and endings, and with D3 chose the arrangement, and but for magnetic metals and some other magnets set the film's thinning and inner displacements and each slab's far face, which DFT holds as they are. r²SCAN+rVV10 in our DFT code (PAW, 480 eV, dipole correction) relaxed up to 6 Å on each side of the interface, and the same atoms of each slab alone, for up to three pairs of endings. The values are those of the pair with the highest work of separation less the cost of its two cuts, which is the potential's less what the bare slabs gain in DFT. Band edges are those of the unstrained bulk crystals in HSE06, plus any spin–orbit shift from r²SCAN in VASP, lined up by the atoms' potentials in each slab's middle, and followed to the interface along any field there.", "check_against_measurements": {"summary": "The valence offsets were compared with published measurements on 103 pairs, whatever face was measured, and the conduction offsets on 40, many of them derived from measured gaps. They were 0.91 and 0.93 eV off (root mean square). Half of the valence offsets were within 0.38 eV, but 19 missed by over 1 eV, and the worst by 3.9 eV. Sorted afterwards, those with a face that is said to be made neutral by a partly filled plane, or with a warning of a field, did no better than predicting no change, and those with a gap of over 6 eV were about 1.2 eV off. The work and the dipole are unchecked. About a fifth of the library was added after this comparison: most of its magnets, ordered alloys and semimetals, every crystal of over 24 atoms, and those with Pr, Nd or a noble gas.", "properties": {"valence offset": {"bar": "missed, with a mean error in a change of 0.92 eV, against a bar of 0.35 and 1.76 for predicting no change", "least_change_taken_as_resolved": "0.95 eV"}, "conduction offset": {"bar": "missed, with a mean error in a change of 0.70 eV, against a bar of 0.35 and 1.42 for predicting no change", "least_change_taken_as_resolved": "0.95 eV"}}}, "known_limit": "Our DFT code often warns that a k-mesh, which is shifted off Γ, lacks the crystal's symmetry. For 107 bulk crystals with that warning, the HSE06 gaps were within 0.1 eV of VASP's. Its effect on the slabs is untested.", "warnings": ["Nothing tests how far the two crystals would react in time, or whether this interface could be grown. Other faces, endings or oxygen contents can give very different values."], "caution": "Some of these results are doubtful; see the notes after them.", "substrate": {"formula": "AlF3", "space_group": "R-3c", "lattice_lengths_A": [4.795, 4.795, 12.48], "face": "(01-12)", "cells_in_the_ending": 1, "outer_planes_before_relaxing": "F, F₂ at 1.4 Å, Al₂ at 1.7 Å, F₂ at 2.1 Å (the cut goes through a plane of F₂, and leaves it partly filled, with F)", "on_the_relaxed_bare_face": "each element's outermost atom lies at a depth of 0.0 Å for F and 1.6 Å for Al", "hse06_gap_eV": 10.75, "r2scan_rvv10_gap_without_spin_orbit_coupling_eV": 9.22, "spin_orbit_coupling_included": false, "bare_ionisation_energy_eV": 13.55, "bare_electron_affinity_eV": 2.81}, "film": {"formula": "BeF2", "space_group": "P3_121", "lattice_lengths_A": [4.613, 4.613, 5.093], "face": "(10-10)", "cells_in_the_ending": 1, "outer_planes_before_relaxing": "F, BeF at 0.6 Å, BeF at 1.1 Å, F at 1.7 Å", "on_the_relaxed_bare_face": "each element's outermost atom lies at a depth of 0.0 Å for F and 0.6 Å for Be", "note": "The lattice lengths are the unstrained crystal's, and the bare levels the strained film's.", "hse06_gap_eV": 11.07, "r2scan_rvv10_gap_without_spin_orbit_coupling_eV": 9.47, "spin_orbit_coupling_included": false, "bare_ionisation_energy_eV": 12.37, "bare_electron_affinity_eV": 1.3}, "fit": "1 cell of BeF₂(10-10) on 1 of AlF₃(01-12), with [1-210] along [2-1-10], in 24.0 Å² and 93 atoms; the film is strained by +4.0% and −1.9% in the plane and −0.1% along its normal", "values": {"valence_offset_eV": 0.08, "conduction_offset_eV": 0.4, "work_of_separation_J_per_m2": 2.08, "shortest_distance_across_A": 1.55, "interface_dipole_eV": -1.1, "alignment": "between types I and II, as the two valence edges are nearly level"}, "standard_errors": {}, "definitions": {"valence_offset_eV": "The film's valence edge less the substrate's.", "conduction_offset_eV": "The film's conduction edge less the substrate's.", "work_of_separation_J_per_m2": "The energy to part the interface into two relaxed slabs, with the film still strained.", "shortest_distance_across_A": "The shortest distance between an atom of the substrate and one of the film.", "interface_dipole_eV": "How far joining raises the film's levels against the substrate's, from where a common vacuum level puts them."}, "search": ["the learned potential PET-MAD, with D3's dispersion, relaxed 64 placings of 2 pairs of endings, and has a work of separation of 2.04 J/m² for this one", "AlF₃ ends, before relaxing and in one cell of its face, in F, F₂ at 1.4 Å, Al₂ at 1.7 Å, F₂ at 2.1 Å (the cut goes through a plane of F₂, and leaves it partly filled, with F)", "BeF₂ ends, before relaxing and in one cell of its face, in F, BeF at 0.6 Å, BeF at 1.1 Å, F at 1.7 Å", "BeF₂ is chiral, and the search may have laid it in either hand"], "other_endings": ["in the same DFT with BeF₂ ending in F, Be at 0.5 Å, F at 1.0 Å, F at 1.6 Å, which ranks 0.07 J/m² behind: valence offset −0.22 eV, conduction offset +0.10 eV, dipole −0.93 eV and work of separation 2.02 J/m², with a bare ionisation energy of 12.85 eV for BeF₂ and Be–F nearest across (its joined cell's furthest atom, of F, moved 0.82 Å)"], "bonding": "shortest distance across 1.55 Å (Be–F, the film's atom first); contacts within 1.17 times their covalent radii and 0.7 Å of both atoms' shortest: Be–F 4.2 per nm² at 1.55 Å, F–Al 4.2 per nm² at 1.81 Å", "structure": {"cell_A": [[4.795, 0.0, 0.0], [0.0, 4.997, 0.0], [0.0, 0.0, 56.0]], "symbols": "F F F Al Al F F F F F F Al Al F F F F F F Al Al F F F F F F Al Al F F F F F F Al Al F F F F F F Al Al F F F F Be F F F Be Be F F F Be F F F Be Be F F F Be F F F Be Be F F F Be F F F Be Be F F F Be F F F Be Be F F", "substrate_atoms": 48, "positions_from_the_learned_potential_A": [[4.31, 1.12, 7.6], [1.52, 2.05, 8.98], [1.11, 4.5, 8.92], [0.03, 0.99, 9.18], [2.39, 3.46, 9.53], [3.43, 4.88, 9.64], [3.85, 2.48, 9.69], [1.85, 3.39, 11.17], [0.47, 0.88, 11.03], [3.83, 4.3, 12.47], [3.35, 1.81, 12.47], [2.4, 3.29, 12.87], [0.01, 0.79, 12.79], [0.96, 2.27, 13.19], [1.44, 4.77, 13.19], [4.31, 0.69, 14.57], [2.88, 3.19, 14.57], [1.44, 1.61, 15.95], [0.96, 4.11, 15.95], [4.8, 0.59, 16.3], [2.4, 3.09, 16.3], [3.35, 4.57, 16.65], [3.84, 2.07, 16.65], [1.91, 2.99, 18.03], [0.48, 0.49, 18.03], [3.84, 3.91, 19.41], [3.35, 1.41, 19.41], [2.4, 2.89, 19.75], [4.8, 0.4, 19.75], [0.96, 1.88, 20.1], [1.44, 4.38, 20.1], [4.31, 0.3, 21.48], [2.88, 2.8, 21.48], [1.44, 1.21, 22.88], [0.94, 3.7, 22.86], [4.79, 0.19, 23.22], [2.39, 2.7, 23.22], [3.34, 4.19, 23.56], [3.84, 1.69, 23.57], [1.92, 2.61, 24.95], [0.46, 0.08, 24.96], [3.83, 3.5, 26.4], [3.32, 1.0, 26.33], [2.38, 2.49, 26.69], [4.78, 0.01, 26.71], [0.91, 1.51, 26.98], [1.44, 4.0, 27.04], [2.78, 2.33, 28.42], [0.35, 2.33, 48.4], [0.84, 1.29, 47.6], [0.16, 4.97, 47.34], [2.03, 1.48, 46.67], [3.1, 3.72, 46.21], [4.49, 4.32, 46.02], [2.12, 2.67, 45.66], [0.7, 3.26, 45.5], [4.42, 0.46, 44.96], [2.63, 2.13, 44.31], [3.52, 0.97, 43.81], [2.59, 4.82, 43.33], [4.42, 1.47, 42.66], [0.62, 3.72, 42.19], [2.05, 4.28, 41.99], [4.45, 2.64, 41.64], [3.02, 3.19, 41.45], [2.02, 0.45, 40.96], [0.21, 2.11, 40.3], [1.13, 0.96, 39.82], [0.2, 4.81, 39.34], [2.02, 1.47, 38.67], [3.02, 3.72, 38.2], [4.45, 4.28, 38.0], [2.05, 2.64, 37.65], [0.62, 3.19, 37.46], [4.42, 0.45, 36.98], [2.61, 2.11, 36.31], [3.52, 0.96, 35.83], [2.6, 4.81, 35.35], [4.42, 1.47, 34.68], [0.62, 3.72, 34.29], [2.04, 4.27, 34.02], [4.47, 2.66, 33.69], [3.04, 3.2, 33.47], [1.93, 0.39, 32.96], [0.3, 2.22, 32.35], [1.2, 1.08, 31.8], [0.28, 0.15, 30.99], [2.28, 1.61, 30.83], [3.07, 3.9, 30.29], [4.5, 4.3, 29.85], [2.19, 2.74, 29.8], [0.69, 3.1, 29.64], [4.37, 0.0, 28.46]], "relaxed_positions_A": [[4.31, 1.12, 7.6], [1.52, 2.05, 8.98], [1.11, 4.5, 8.92], [0.03, 0.99, 9.18], [2.39, 3.46, 9.53], [3.43, 4.88, 9.64], [3.85, 2.48, 9.69], [1.85, 3.39, 11.17], [0.47, 0.88, 11.03], [3.83, 4.3, 12.47], [3.35, 1.81, 12.47], [2.4, 3.29, 12.87], [0.01, 0.79, 12.79], [0.96, 2.27, 13.19], [1.44, 4.77, 13.19], [4.31, 0.69, 14.57], [2.88, 3.19, 14.57], [1.44, 1.61, 15.95], [0.96, 4.11, 15.95], [4.8, 0.59, 16.3], [2.4, 3.09, 16.3], [3.35, 4.57, 16.65], [3.84, 2.07, 16.65], [1.91, 2.99, 18.03], [0.48, 0.49, 18.03], [3.84, 3.91, 19.41], [3.35, 1.41, 19.41], [2.4, 2.89, 19.75], [4.8, 0.4, 19.75], [0.96, 1.88, 20.1], [1.44, 4.38, 20.1], [4.31, 0.3, 21.48], [2.88, 2.8, 21.48], [1.44, 1.21, 22.88], [0.95, 3.71, 22.86], [4.79, 0.2, 23.22], [2.4, 2.7, 23.21], [3.34, 4.19, 23.56], [3.84, 1.69, 23.57], [1.92, 2.62, 24.94], [0.46, 0.08, 24.96], [3.83, 3.52, 26.4], [3.33, 1.01, 26.33], [2.38, 2.5, 26.67], [4.78, 0.02, 26.7], [0.92, 1.51, 26.98], [1.44, 4.0, 27.04], [2.78, 2.34, 28.41], [0.36, 2.32, 48.37], [0.86, 1.28, 47.57], [0.17, 4.97, 47.31], [2.04, 1.47, 46.64], [3.12, 3.71, 46.18], [4.51, 4.31, 45.99], [2.14, 2.66, 45.63], [0.72, 3.26, 45.47], [4.44, 0.45, 44.93], [2.65, 2.12, 44.28], [3.54, 0.96, 43.78], [2.61, 4.81, 43.3], [4.44, 1.46, 42.63], [0.64, 3.72, 42.16], [2.07, 4.27, 41.96], [4.47, 2.63, 41.61], [3.04, 3.19, 41.42], [2.04, 0.44, 40.94], [0.23, 2.11, 40.27], [1.14, 0.95, 39.79], [0.22, 4.8, 39.31], [2.04, 1.46, 38.64], [3.03, 3.72, 38.17], [4.46, 4.27, 37.97], [2.07, 2.63, 37.62], [0.64, 3.19, 37.43], [4.43, 0.44, 36.95], [2.62, 2.11, 36.28], [3.54, 0.95, 35.8], [2.62, 4.8, 35.32], [4.44, 1.46, 34.65], [0.62, 3.72, 34.27], [2.05, 4.26, 34.0], [4.48, 2.65, 33.67], [3.03, 3.18, 33.46], [1.94, 0.39, 32.94], [0.31, 2.22, 32.33], [1.21, 1.07, 31.77], [0.27, 0.14, 30.99], [2.28, 1.61, 30.8], [3.06, 3.9, 30.28], [4.49, 4.29, 29.84], [2.18, 2.74, 29.78], [0.67, 3.09, 29.63], [4.38, 0.01, 28.46]], "largest_force_eV_per_A": 0.036}, "notes_on_the_results": {"warnings": ["AlF₃'s bare levels, and so the dipole, are those of its partly filled plane, and may be far from a real surface's. So may the line-up, where the crystals hardly bond."]}, "run_times": ["structure search with the learned potential PET-MAD and D3 (93 atoms): 238 s on 16 vCPUs (Intel Xeon).", "r²SCAN+rVV10 potentials and edges of a bulk crystal in our DFT code, 2 runs (8 to 9 atoms): 5 to 9 s each on 16 vCPUs (AMD EPYC).", "HSE06 band edges of a bulk crystal in our DFT code, 2 runs (8 to 9 atoms): 9 to 10 s each on 16 vCPUs (AMD EPYC, Intel Xeon).", "r²SCAN+rVV10 relaxation of a slab in our DFT code, 5 runs (45 to 93 atoms): 43 to 196 s each on 16 vCPUs (AMD EPYC).", "r²SCAN+rVV10 single point of a slab in our DFT code, 5 runs (45 to 93 atoms): 22 to 57 s each on 16 vCPUs (AMD EPYC, Intel Xeon)."]}